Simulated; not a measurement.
{"series": "The 180° wall on (100), with the tetragonal pattern kept and the polar layers in register, moving so that each oxygen stays within its own tetrahedron of cations, with Zr in place of a cation, neutral, at (0, 0, 0) of the non-polar parent's cell, in a supercell of 192 sites", "what_changes": "the crystal", "about": "These values are gathered from the members' own records, and the series may have further members that aren't given here. A pair of members is compared in the methods that have both. The methods disagree on it if two put it in opposite orders, each by more than any stated margin, and it's otherwise too close to tell if one is within that margin. Signs are counted likewise. A percentage is null where the mean size is within the margin. Agreement between methods doesn't show that they're right.", "quantities": [{"quantity": "the defect's binding energy to the wall, in eV", "methods_and_checks": ["Plane-wave PAW DFT at 0 K in the DFT code. The structures are r²SCAN+rVV10's, and the other methods are single points on those, scaled to their own lattices. No measured binding energy was found. In cells of 1.5 to 2.25 times the area, those of 54 cases in wurtzites changed on average by 7% of their mean size (one more took another form), three in PbTiO₃ by 27% and nine in HfO₂ by 23%."], "members": [{"member": "HfO₂", "note": "A free wall's step shifts one domain by 0.7 Å against the other. The fixed cell hinders that, which favours places midway through a step. The clean barrier in this cell is 12% below that of the same wall in its narrowest cell, for equal areas.", "r²SCAN+rVV10": 0.008, "r²SCAN": 0.007, "PBEsol": 0.006, "LDA": 0.007, "HSE06": 0.004}, {"member": "Hf₀.₅Zr₀.₅O₂ (ordered, in planes that alternate along c)", "note": "A free wall's step shifts one domain by 0.6 Å against the other. The fixed cell hinders that, which favours places midway through a step. The clean barrier in this cell is 11% below that of the same wall in its narrowest cell, for equal areas.", "r²SCAN+rVV10": 0.008, "r²SCAN": 0.007, "PBEsol": 0.006, "LDA": 0.007, "HSE06": 0.005}], "agreement": {"margin": 0.02, "all methods": {"on_each_member's_sign": {"agree": 0, "disagree": 0, "too_close_to_tell": 2}, "on_each_pair's_order": {"agree": 0, "disagree": 0, "too_close_to_tell": 1}}, "r²SCAN against r²SCAN+rVV10": {"on_each_member's_sign": {"agree": 0, "disagree": 0, "too_close_to_tell": 2}, "on_each_pair's_order": {"agree": 0, "disagree": 0, "too_close_to_tell": 1}, "mean_difference": -0.001, "mean_absolute_difference_as_percent_of_the_mean_size": null, "mean_absolute_difference_in_changes_between_members_as_percent_of_their_mean_size": null}, "PBEsol against r²SCAN+rVV10": {"on_each_member's_sign": {"agree": 0, "disagree": 0, "too_close_to_tell": 2}, "on_each_pair's_order": {"agree": 0, "disagree": 0, "too_close_to_tell": 1}, "mean_difference": -0.002, "mean_absolute_difference_as_percent_of_the_mean_size": null, "mean_absolute_difference_in_changes_between_members_as_percent_of_their_mean_size": null}, "LDA against r²SCAN+rVV10": {"on_each_member's_sign": {"agree": 0, "disagree": 0, "too_close_to_tell": 2}, "on_each_pair's_order": {"agree": 0, "disagree": 0, "too_close_to_tell": 1}, "mean_difference": -0.001, "mean_absolute_difference_as_percent_of_the_mean_size": null, "mean_absolute_difference_in_changes_between_members_as_percent_of_their_mean_size": null}, "HSE06 against r²SCAN+rVV10": {"on_each_member's_sign": {"agree": 0, "disagree": 0, "too_close_to_tell": 2}, "on_each_pair's_order": {"agree": 0, "disagree": 0, "too_close_to_tell": 1}, "mean_difference": -0.0035, "mean_absolute_difference_as_percent_of_the_mean_size": null, "mean_absolute_difference_in_changes_between_members_as_percent_of_their_mean_size": null}}}, {"quantity": "the barrier of the step through the defect, as the mean of its two directions, less the clean wall's, in eV", "methods_and_checks": ["Plane-wave PAW DFT at 0 K in the DFT code. The structures are r²SCAN+rVV10's, and the other methods are single points on those, scaled to their own lattices. These barriers are for a periodic cell, and none has been checked against a measurement. In AlN eight defects' effects on one changed by 100% of their mean size, on average, in a cell of twice the area."], "members": [{"member": "HfO₂", "note": "A free wall's step shifts one domain by 0.7 Å against the other. The fixed cell hinders that, which favours places midway through a step. The clean barrier in this cell is 12% below that of the same wall in its narrowest cell, for equal areas.", "r²SCAN+rVV10": -0.057, "r²SCAN": -0.058, "PBEsol": -0.051, "LDA": -0.056, "HSE06": -0.044}, {"member": "Hf₀.₅Zr₀.₅O₂ (ordered, in planes that alternate along c)", "note": "A free wall's step shifts one domain by 0.6 Å against the other. The fixed cell hinders that, which favours places midway through a step. The clean barrier in this cell is 11% below that of the same wall in its narrowest cell, for equal areas.", "r²SCAN+rVV10": -0.054, "r²SCAN": -0.056, "PBEsol": -0.049, "LDA": -0.054, "HSE06": -0.043}], "agreement": {"margin": 0.02, "all methods": {"on_each_member's_sign": {"agree": 2, "disagree": 0}, "on_each_pair's_order": {"agree": 0, "disagree": 0, "too_close_to_tell": 1}}, "r²SCAN against r²SCAN+rVV10": {"on_each_member's_sign": {"agree": 2, "disagree": 0}, "on_each_pair's_order": {"agree": 0, "disagree": 0, "too_close_to_tell": 1}, "mean_difference": -0.0015, "mean_absolute_difference_as_percent_of_the_mean_size": 2.7, "mean_absolute_difference_in_changes_between_members_as_percent_of_their_mean_size": null}, "PBEsol against r²SCAN+rVV10": {"on_each_member's_sign": {"agree": 2, "disagree": 0}, "on_each_pair's_order": {"agree": 0, "disagree": 0, "too_close_to_tell": 1}, "mean_difference": 0.0055, "mean_absolute_difference_as_percent_of_the_mean_size": 9.9, "mean_absolute_difference_in_changes_between_members_as_percent_of_their_mean_size": null}, "LDA against r²SCAN+rVV10": {"on_each_member's_sign": {"agree": 2, "disagree": 0}, "on_each_pair's_order": {"agree": 0, "disagree": 0, "too_close_to_tell": 1}, "mean_difference": 0.0005, "mean_absolute_difference_as_percent_of_the_mean_size": 0.9, "mean_absolute_difference_in_changes_between_members_as_percent_of_their_mean_size": null}, "HSE06 against r²SCAN+rVV10": {"on_each_member's_sign": {"agree": 2, "disagree": 0}, "on_each_pair's_order": {"agree": 0, "disagree": 0, "too_close_to_tell": 1}, "mean_difference": 0.012, "mean_absolute_difference_as_percent_of_the_mean_size": 21.6, "mean_absolute_difference_in_changes_between_members_as_percent_of_their_mean_size": null}}}, {"quantity": "the highest climb to pass the defect, in the harder direction, less the clean wall's barrier, in eV", "methods_and_checks": ["Plane-wave PAW DFT at 0 K in the DFT code. The structures are r²SCAN+rVV10's, and the other methods are single points on those, scaled to their own lattices. These barriers are for a periodic cell, and none has been checked against a measurement. In AlN eight defects' effects on one changed by 100% of their mean size, on average, in a cell of twice the area."], "members": [{"member": "HfO₂", "note": "A free wall's step shifts one domain by 0.7 Å against the other. The fixed cell hinders that, which favours places midway through a step. The clean barrier in this cell is 12% below that of the same wall in its narrowest cell, for equal areas.", "r²SCAN+rVV10": 0.008, "r²SCAN": 0.008, "PBEsol": 0.006, "LDA": 0.007, "HSE06": 0.005}, {"member": "Hf₀.₅Zr₀.₅O₂ (ordered, in planes that alternate along c)", "note": "A free wall's step shifts one domain by 0.6 Å against the other. The fixed cell hinders that, which favours places midway through a step. The clean barrier in this cell is 11% below that of the same wall in its narrowest cell, for equal areas.", "r²SCAN+rVV10": 0.008, "r²SCAN": 0.009, "PBEsol": 0.006, "LDA": 0.009, "HSE06": 0.009}], "agreement": {"margin": 0.02, "all methods": {"on_each_member's_sign": {"agree": 0, "disagree": 0, "too_close_to_tell": 2}, "on_each_pair's_order": {"agree": 0, "disagree": 0, "too_close_to_tell": 1}}, "r²SCAN against r²SCAN+rVV10": {"on_each_member's_sign": {"agree": 0, "disagree": 0, "too_close_to_tell": 2}, "on_each_pair's_order": {"agree": 0, "disagree": 0, "too_close_to_tell": 1}, "mean_difference": 0.0005, "mean_absolute_difference_as_percent_of_the_mean_size": null, "mean_absolute_difference_in_changes_between_members_as_percent_of_their_mean_size": null}, "PBEsol against r²SCAN+rVV10": {"on_each_member's_sign": {"agree": 0, "disagree": 0, "too_close_to_tell": 2}, "on_each_pair's_order": {"agree": 0, "disagree": 0, "too_close_to_tell": 1}, "mean_difference": -0.002, "mean_absolute_difference_as_percent_of_the_mean_size": null, "mean_absolute_difference_in_changes_between_members_as_percent_of_their_mean_size": null}, "LDA against r²SCAN+rVV10": {"on_each_member's_sign": {"agree": 0, "disagree": 0, "too_close_to_tell": 2}, "on_each_pair's_order": {"agree": 0, "disagree": 0, "too_close_to_tell": 1}, "mean_difference": 0.0, "mean_absolute_difference_as_percent_of_the_mean_size": null, "mean_absolute_difference_in_changes_between_members_as_percent_of_their_mean_size": null}, "HSE06 against r²SCAN+rVV10": {"on_each_member's_sign": {"agree": 0, "disagree": 0, "too_close_to_tell": 2}, "on_each_pair's_order": {"agree": 0, "disagree": 0, "too_close_to_tell": 1}, "mean_difference": -0.001, "mean_absolute_difference_as_percent_of_the_mean_size": null, "mean_absolute_difference_in_changes_between_members_as_percent_of_their_mean_size": null}}}]}